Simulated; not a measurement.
{"formula": "BaNi2Bi2", "space_group": "I4/mmm", "property": "Bader charges", "method": {"name": "r²SCAN, with Bader's analysis of the density", "program": "our DFT code", "known_error": "In our tests on over 100 crystals, our DFT code's and VASP's mean charges of an element differed by 0.01 e in the median, and by about 0.3 e at most, in perchlorates, where our DFT code's match a calculation with all the electrons."}, "notes": ["A Bader charge is not an oxidation state: in a salt it's usually smaller, and in an alloy it also counts how the atoms share the space.", "Our own script averages the atoms' charges, and gives any maximum of the density on a bond between two like atoms of a non-metal or metalloid to those atoms.", "Electrons between the atoms, as in an electride, count as an atom's unless the density has a maximum there.", "The values leave out spin–orbit coupling."], "caution": "The crystal's structure or ground state is in some doubt; see the notes after the results.", "structure": {"cell": {"a": 4.648, "c": 11.506}, "sites": [["Ba", "2a", 0, 0, 0], ["Ni", "4d", 0, 0.5, 0.25], ["Bi", "4e", 0, 0, 0.352]], "relaxed_in": "r²SCAN", "starting_structure": "a guess, made by putting other elements into another crystal's structure, and relaxing or resizing it with learned potentials"}, "values": {"mean_charges_e": {"Ba": 1.27, "Ni": -0.24, "Bi": -0.4}, "mean_basin_volumes_Å3": {"Ba": 27.8, "Ni": 17.1, "Bi": 31.2}}, "ground_state": {"method": "r²SCAN", "program": "our DFT code", "energy_above_hull_meV_per_atom": 140, "magnetic_order": "none"}, "notes_on_the_results": {"notes": ["The remaining notes are on the crystal's structure and ground state.", "Another structure of this formula, one built by analogy with a form of BaNi₂As₂, in space group C2/m, lies 36 meV per atom below the crystal."]}, "run_times": {"this_property": ["Our DFT code, r²SCAN single point with Bader charges (5 atoms, 864 k-points): 9 s on 4 vCPUs (AMD EPYC)."]}}